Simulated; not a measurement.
{"property": "nucleation of a metal on a surface: a small cluster, flat against heaped", "metal": "Pt", "atoms": 4, "substrate": "Rh(111)", "series": ["Pt clusters on Rh(111), by the number of atoms", "Clusters of 4 atoms on Rh(111), by the metal", "Clusters of 4 Pt atoms, by the substrate"], "slab": "The slab was cut from the bulk crystal, and its lowest 32 atoms are held. Its cell has 64 atoms.", "method": "Plane-wave PAW DFT, with a dipole correction, a 3×3 k-mesh and 0.15 eV of Gaussian smearing, from which the energies are extrapolated to none. PBEsol (cutoff 420 eV) chose the structures. r²SCAN+rVV10 (570 eV) and RPBE (420 eV) relaxed those again wherever they give a value, with no wider search. Each of these has its own lattice constant. In the DFT code each final energy had a search for lower electronic states with collinear spins, which doesn't try every magnetic order. There is no spin–orbit, zero-point or thermal term, and no vibrations were calculated. The free atom is in each method's lowest state, which needn't be the real atom's.", "search": "The learned potentials PET-MAD-S v1.6.0 and PET-OMat-S v1.0.0 (with D3) relaxed 240 random, grown and altered starts, and any that split or came within 4.3 Å of its periodic image was dropped. PBEsol at 420 eV on a 2×2 k-mesh shifted off Γ began to relax 17 of their low structures, and went on with 8, of which 4 had the full settings. A potential also chose some of the relaxations' steps, but every structure here ends on DFT's own forces (at most 0.06 eV/Å, or 0.08 in the other relaxed methods).", "definitions": "A cluster is heaped if an atom sits on top of others, or stands over 1.2 Å above one and clearly further from the slab, so an upright one counts. Any other is called flat, and can be tilted, puckered or even three-dimensional. Either may be a saddle. One under which a bond of the slab has parted counts apart, as reacted. Reactions, alloying and defects weren't searched for. But for their difference, the energies are of the lower of flat and heaped, and a positive binding is a gain.", "known_errors": "This method missed our own marks against measurements. In r²SCAN+rVV10, dimers' binding on metals had a median error of 47% (0.09 eV; always guessing the measured median gives 34%), too strong in 6 of 14, with the right sign in 10 of 11 changes over 0.1 eV. Lone atoms' binding, nearly all on metals, had a median error of 26% (0.53 eV; always guessing the measured median gives 15%), too strong in 21 of 26, with the right sign in 48 of 62 changes over 0.1 eV. Whether the flat cluster of six is the lower gave the observed wetting in 50 of 59 pairs, and wrongly said 'wets' in 9 and 'does not wet' in 0, while guessing that metals alone are wetted gets 50. No nitride, silica or passivated face was among these. A search of twice the effort from another seed, on 25 random pairs of this sort, ended over 0.1 eV lower for 8 of 129 structures and as much higher for 1 (by at most 1.2 eV, or 11% of that one's binding against free atoms). It found 6 forms that the first hadn't, and missed 3. With a denser mesh (and a metal one layer thicker) or a wider sheet, the binding per atom of 12 clusters of four against free atoms moved by at most 0.09 eV (2%). Heaped less flat moved by at most 0.11 eV (10% of its mean size), but for one case whose new search missed the lowest heap, by 2.0 eV.", "doubts": ["Some of these results are doubtful; see the notes after them."], "energies_eV": {"heaped less flat, for the whole cluster (positive if flat is lower)": {"PBEsol": 1.01, "r²SCAN+rVV10": 1.09, "RPBE": 0.78}, "binding per atom, against lone adatoms": {"PBEsol": 0.49, "r²SCAN+rVV10": 0.46, "RPBE": 0.33}, "binding of the last atom, against a lone adatom": {"PBEsol": 0.58, "r²SCAN+rVV10": 0.48, "RPBE": 0.29}, "energy per atom over the bulk metal": {"PBEsol": 0.69, "r²SCAN+rVV10": 0.7, "RPBE": 0.45}, "binding per atom, against free atoms": {"PBEsol": 5.72, "r²SCAN+rVV10": 5.41, "RPBE": 4.38}, "binding against two clusters, of 2 and 2 atoms": {"PBEsol": 1.06, "r²SCAN+rVV10": 0.99, "RPBE": 0.75}}, "agreement_on_the_sign": {"heaped less flat, for the whole cluster (positive if flat is lower)": "all 3 methods agree", "binding per atom, against lone adatoms": "all 3 methods agree"}, "structures_in_PBEsol": {"surface_cell_ang": [[10.69, 0.0], [5.35, 9.26]], "flat": {"shape": "planar", "raised_atoms": 0, "distances_between_neighbours_ang": [2.54, 2.62, 2.65, 2.65], "each_atom's_nearest_in_the_slab_ang": ["Rh 2.52, Rh 2.57, Rh 2.63", "Rh 2.56, Rh 2.59, Rh 2.60", "Rh 2.60, Rh 2.65, Rh 2.68", "Rh 2.57, Rh 2.59, Rh 2.62"], "heights_over_the_clean_slab's_highest_atom_but_H_ang": [2.07, 2.07, 2.13, 2.1], "largest_move_of_a_slab_atom_but_H_ang": 0.07, "bader_charge_e": -0.62, "atoms'_Hirshfeld_moments_muB": [0.0, 0.0, 0.0, 0.0], "moment_of_the_cell_muB": 0.0, "work_function_eV": 5.01, "binding_within_the_cluster_lifted_off_and_frozen_eV": 10.85, "binding_of_that_frozen_cluster_to_the_slab_eV": 12.05, "distance_to_its_periodic_image_ang": 5.5, "atoms_from_its_middle_ang": ["Pt -2.91 -0.55 -0.02", "Pt 1.01 1.72 -0.02", "Pt -0.36 -0.55 0.04", "Pt 2.26 -0.62 0.00"], "nearest_slab_atoms_ang": ["Rh -3.02 0.94 -2.06", "Rh 1.01 3.28 -2.05", "Rh -1.67 -1.47 -2.08", "Rh 1.01 -1.47 -2.08", "Rh 2.39 0.93 -2.07", "Rh -0.36 0.94 -2.09", "Rh 3.70 -1.43 -2.03", "Rh -4.35 -1.42 -2.05"]}, "heaped": {"shape": "three-dimensional", "raised_atoms": 1, "distances_between_neighbours_ang": [2.55, 2.55, 2.55, 2.71, 2.71, 2.71], "each_atom's_nearest_in_the_slab_ang": ["Rh 2.53, Rh 2.62, Rh 2.62", "Rh 2.53, Rh 2.62, Rh 2.62", "Rh 2.53, Rh 2.62, Rh 2.62", "Rh 4.41"], "heights_over_the_clean_slab's_highest_atom_but_H_ang": [2.08, 2.08, 2.08, 4.09], "largest_move_of_a_slab_atom_but_H_ang": 0.07, "bader_charge_e": -0.4, "atoms'_Hirshfeld_moments_muB": [0.0, 0.0, 0.0, 0.0], "moment_of_the_cell_muB": 0.0, "work_function_eV": 4.99, "binding_within_the_cluster_lifted_off_and_frozen_eV": 12.03, "binding_of_that_frozen_cluster_to_the_slab_eV": 9.85, "distance_to_its_periodic_image_ang": 8.0, "atoms_from_its_middle_ang": ["Pt 0.00 1.57 -0.50", "Pt -1.36 -0.78 -0.50", "Pt 1.36 -0.78 -0.50", "Pt 0.00 0.00 1.51"], "nearest_slab_atoms_ang": ["Rh 2.69 -1.55 -2.51", "Rh 0.00 3.11 -2.51", "Rh -2.69 -1.55 -2.51", "Rh 0.00 -1.60 -2.60", "Rh -1.38 0.80 -2.60", "Rh 1.38 0.80 -2.60"]}}, "lone_adatom": {"binding_against_the_free_atom_eV": {"PBEsol": 5.23, "r²SCAN+rVV10": 4.95, "RPBE": 4.05}, "in_PBEsol": {"each_atom's_nearest_in_the_slab_ang": ["Rh 2.53, Rh 2.53, Rh 2.53"], "heights_over_the_clean_slab's_highest_atom_but_H_ang": [2.01], "largest_move_of_a_slab_atom_but_H_ang": 0.04, "bader_charge_e": -0.21, "atoms'_Hirshfeld_moments_muB": [0.0], "moment_of_the_cell_muB": 0.0, "work_function_eV": 5.04}}, "free_atom's_unpaired_electrons": {"PBEsol": 2.0, "r²SCAN+rVV10": 2.0, "RPBE": 2.0}, "bulk_metal_cohesive_energy_eV": {"PBEsol": 6.41, "r²SCAN+rVV10": 6.11, "RPBE": 4.83}, "clean_slab_in_PBEsol": {"work_function_eV": 5.29}, "other_runs": "Those of the lone adatom, the clean slab and the other references are in this pair's record of two atoms, and each smaller cluster's in its own.", "notes_on_the_results": {"doubts": ["With 4 Pt a learned potential gave a lower structure that came too near its periodic image, such as an endless chain, so a larger cell may hold a lower and longer shape.", "The program questioned the state or energy of the flat cluster in r²SCAN+rVV10 (lower_energy_magnetic_state) and the free atom in PBEsol (fractionally_occupied_shell).", "The clean slab is magnetic in r²SCAN+rVV10, which may be an artefact, and the energies there include whatever of that magnetism the metal quenches."]}, "run_times": ["search for a cluster's structures on the learned potential PET-MAD-S v1.6.0 (68 atoms): 338 s on 8 vCPUs (Intel Xeon).", "search for a cluster's structures on the learned potential PET-OMat-S v1.0.0 (68 atoms): 379 s on 8 vCPUs (AMD EPYC).", "PBEsol points of a first look at a cluster (first steps chosen on PET-MAD-S v1.6.0, corrected to them), in the DFT code, 10 runs (68 atoms): 51 to 70 s each on 8 vCPUs (AMD EPYC, AMD EPYC 9755, Intel Xeon).", "PBEsol points of a first look at a cluster (first steps chosen on PET-OMat-S v1.0.0, corrected to them), in the DFT code, 7 runs (68 atoms): 50 to 84 s each on 8 vCPUs (AMD EPYC, AMD EPYC 9755).", "PBEsol points that relax a cluster (first steps chosen on PET-OMat-S v1.0.0, corrected to them), in the DFT code (68 atoms): 162 s on 8 vCPUs (AMD EPYC).", "PBEsol points that relax a cluster, with the search for lower states (first steps chosen on PET-OMat-S v1.0.0, corrected to them), in the DFT code, 2 runs (68 atoms): 288 to 824 s each on 16 vCPUs (AMD EPYC).", "PBEsol points that relax a cluster, with the search for lower states (first steps chosen on PET-MAD-S v1.6.0, corrected to them), in the DFT code, 2 runs (68 atoms): 274 to 354 s each on 16 vCPUs (AMD EPYC, Intel Xeon).", "r²SCAN+rVV10 points that relax a cluster, with the search for lower states (first steps chosen on PET-OMat-S v1.0.0, corrected to them), in the DFT code (68 atoms): 752 s on 16 vCPUs (AMD EPYC).", "RPBE points that relax a cluster, with the search for lower states (first steps chosen on PET-OMat-S v1.0.0, corrected to them), in the DFT code (68 atoms): 436 s on 16 vCPUs (AMD EPYC).", "PBEsol single points of a cluster lifted off its slab, with the search for lower states, in the DFT code, 2 runs (4 atoms): 84 to 143 s each on 8 vCPUs (Intel Xeon).", "r²SCAN+rVV10 points that relax a cluster, with the search for lower states (first steps chosen on PET-MAD-S v1.6.0, corrected to them), in the DFT code (68 atoms): 770 s on 16 vCPUs (AMD EPYC).", "RPBE points that relax a cluster, with the search for lower states (first steps chosen on PET-MAD-S v1.6.0, corrected to them), in the DFT code (68 atoms): 307 s on 16 vCPUs (AMD EPYC)."]}